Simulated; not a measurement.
{"formula": "CdAsSe2Cl", "space_group": "C2/m", "property": "effective masses", "method": {"name": "r²SCAN+rVV10 without spin–orbit coupling or phonons, as the bare bands' conductivity masses, averaged over each edge's carriers at 300 K", "program": "The DFT code and BoltzTraP2 26.3.1", "known_error": "In our tests against HSE06 with spin–orbit coupling, r²SCAN's mean masses were 8% off for the electrons of 12 semiconductors and 13% off for the holes of nine, which were mostly too light."}, "notes": ["The layers lie in the bc plane.", "A carrier's mass is the harmonic mean over directions.", "The distance to the next band is the least at one k-point, among the states within 0.1 eV of the edge.", "Coordinates of k are in the reciprocal axes of the conventional cell.", "The remaining notes are on the crystal's structure and ground state.", "The gap in r²SCAN+rVV10 is typically 20 to 30% too narrow, by our tests."], "values": {"electron_mass_mₑ": 0.33, "electron_masses_by_direction_mₑ": {"along b": 0.14, "at 2° from c": 0.63, "at 2° from the normal to the bc plane": 2.2}, "electron_mass_within_layers_mₑ": 0.24, "electron_density_of_states_mass_mₑ": 0.56, "effective_density_of_conduction_states_at_300_K_per_cm3": 1e+19, "conduction_bottom_at": "zone-boundary point k = (1, 0, 0)", "distance_to_the_next_conduction_band_eV": 0.63, "hole_mass_mₑ": 0.84, "hole_masses_by_direction_mₑ": {"along b": 0.66, "at 9° from [10−1]": 0.81, "at 9° from [101]": 1.2}, "hole_mass_within_layers_mₑ": 0.78, "hole_density_of_states_mass_mₑ": 1.5, "effective_density_of_valence_states_at_300_K_per_cm3": 4.4e+19, "valence_top_at": "zone-boundary point k = (1, 0, 0)", "distance_to_the_next_valence_band_eV": 0.12}, "structure": {"cell": {"a": 13.348, "b": 3.844, "c": 9.756, "beta": 92.65}, "sites": [["Cd", "2a", 0, 0, 0], ["Cd", "2c", 0, 0, 0.5], ["As", "4i", 0.2842, 0, 0.3242], ["Se", "4i", 0.1009, 0, 0.7484], ["Se", "4i", 0.3539, 0, 0.558], ["Cl", "4i", 0.385, 0, 0.9023]], "relaxed_in": "r²SCAN+rVV10", "starting_structure": "a guess, made by putting other elements into a structure that a learned potential had relaxed, and scaling its cell"}, "ground_state": {"method": "r²SCAN+rVV10", "program": "dft", "energy_above_hull_meV_per_atom": 51, "magnetic_order": "none"}, "run_times": {"this_property": ["r²SCAN+rVV10 single point with band energies, 5 runs (10 atoms, 40 k-points): from 10 s (bands at 64 k-points) to 23 s (bands at 320 k-points) on 16 vCPUs (Intel Xeon), summing to 98 s.", "r²SCAN+rVV10 single point with band energies (10 atoms, 40 k-points, bands at 17 k-points): 9 s on 4 vCPUs (AMD EPYC).", "BoltzTraP2, band interpolation and Boltzmann transport (10 atoms, 4 bands, 574 irreducible k-points): 29 s on 4 vCPUs (AMD EPYC).", "Together these used 29 vCPU-minutes."]}}